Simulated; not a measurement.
{"formula": "V3MnRu4", "space_group": "R-3m", "property": "orbital make-up of the electronic states", "method": {"name": "r²SCAN, with Löwdin's projections of the states", "program": "our DFT code", "known_error": "In our tests on 61 crystals, our DFT code and VASP agreed within 0.05 eV on a centre and 1 point on a share nine times in ten, but another choice of orbitals often changes a share by 10 to 60% of itself, and typically moves a centre by 0.1 eV, or by 0.3 for an early metal's d and 0.7 for a metal's p."}, "notes": ["Our DFT code projects the states on free atoms' orbitals, made orthogonal by Löwdin's method, and our own script averages over energy, so counts and shares are approximate.", "A shell's centre is the mean energy of the middle 80% of its filled states, over all its element's atoms, and its marks are the means around their 10% and 90% points. Its count includes its share of the bonds, so a formally empty shell has one too.", "Energies are from the Fermi level, and states are counted down to −12 eV, or −17 for V 3d. A shell may have gaps between its marks, so its centre is a mean and needn't be a level. Weight in a distant band can pull a mark far out, and the centre too.", "Densities of states are of both spins, and are converged to about 5%, except beside narrow peaks and in dips. Those at the Fermi level are averaged over about 0.1 eV, so beside a steep edge they take in its tail.", "The rest of the states lies in shells that aren't named, such as most elements' outer s, or in no orbital, as between the atoms. Most metals' empty p shells aren't projected on, so their neighbours' counts and shares take in part of that weight.", "The remaining notes are on the crystal's structure and ground state.", "r²SCAN can give a metal moments that are too large, or that the real one lacks, and can choose the wrong order."], "structure": {"cell": {"a": 4.24, "c": 20.687}, "sites": [["V", "3a", 0, 0, 0], ["V", "6c", 0, 0, 0.246], ["Mn", "3b", 0, 0, 0.5], ["Ru", "6c", 0, 0, 0.121], ["Ru", "6c", 0, 0, 0.3712]], "relaxed_in": "r²SCAN", "starting_structure": "a guess, made by putting other elements into another crystal's structure, and relaxing or resizing it with learned potentials"}, "values": {"filled_shells": {"V 3d": {"electrons_per_atom": 3.8, "centre_eV": -2.93, "lower_mark_eV": -5.1, "upper_mark_eV": -0.7}, "Mn 3d": {"electrons_per_atom": 5.5, "centre_eV": -3.08, "lower_mark_eV": -5.1, "upper_mark_eV": -1.1}, "Ru 4d": {"electrons_per_atom": 7.3, "centre_eV": -3.46, "lower_mark_eV": -5.3, "upper_mark_eV": -1.5}}, "states_at_the_fermi_level_per_eV_per_atom": 0.56, "mean_states_per_eV_per_atom_in_ranges_from_the_fermi_level": {"−1.5 to 0 eV": 0.6, "−0.3 to 0 eV": 0.39, "0 to 0.3 eV": 1.2, "0 to 1.5 eV": 1.77}, "shares_at_the_fermi_level_percent": {"V 3d": 65, "Ru 4d": 26, "Mn 3d": 4, "the rest": 5}, "states_at_the_fermi_level_per_eV_per_atom_of_its_element": {"V 3d": 0.97, "Mn 3d": 0.18, "Ru 4d": 0.29}}, "ground_state": {"method": "r²SCAN", "program": "our DFT code", "energy_above_hull_meV_per_atom": 0, "magnetic_order": "antiferromagnetic"}, "notes_on_the_results": {"notes": ["Within 1.5 eV of the Fermi level the density of states, per eV and atom and averaged over about 0.1 eV, is highest (2.30) at +0.85 eV. Within 1.5 eV of the Fermi level it is lowest (0.37) at −0.15 eV."]}, "run_times": {"this_property": ["Our DFT code, r²SCAN single point with density of states (16 atoms, 10×10×10 k-mesh, 18×18×18 k-mesh for the density of states, spin-polarised): 4.7 min on 16 vCPUs (AMD EPYC)."]}}